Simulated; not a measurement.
{"formula": "Sc4Rh12P", "space_group": "Im-3m", "property": "plasma frequency and Fermi velocity", "method": {"name": "r²SCAN", "program": "The DFT code and BoltzTraP2 26.3.1", "known_error": "In our tests on 28 metals, its plasma frequencies missed the measured ones by 13% in the median and were mostly too high, most of all in the magnets Fe and FeSn, at 1.7 and 2.6 times the measured."}, "notes": ["BoltzTraP2 interpolated the bands from 525 irreducible k-points. The sums over the Fermi surface are at 300 K, without spin–orbit coupling. The plasma frequency is Drude's, unscreened. All electrons are taken to have one mean free path λ, which isn't calculated. Correlations that make electrons heavier are left out."], "structure": {"cell": {"a": 7.983}, "sites": [["Sc", "8c", 0.25, 0.25, 0.25], ["Rh", "12d", 0.25, 0, 0.5], ["Rh", "12e", 0.2747, 0, 0], ["P", "2a", 0, 0, 0]], "relaxed_in": "r²SCAN", "starting_structure": "a guess, made by putting other elements into another crystal's structure, and relaxing or resizing it with learned potentials"}, "values": {"plasma_frequency_eV": 4.16, "rms_fermi_velocity_1e5_m_per_s": 3.3, "resistivity_times_mean_free_path_1e-16_ohm_m2": 10.6}, "ground_state": {"method": "r²SCAN", "program": "dft", "energy_above_hull_meV_per_atom": 4, "magnetic_order": "none"}, "notes_on_the_results": {"notes": ["On their own k-mesh, these sums have 0.91 states per eV and atom at the Fermi level."]}, "run_times": {"this_property": ["r²SCAN single point with band energies (17 atoms, 6×6×6 k-mesh, bands at 20 k-points): 26 s on 4 vCPUs (Intel Xeon).", "r²SCAN single point with band energies, 8 runs (17 atoms, 6×6×6 k-mesh): from 8 s (bands at 47 k-points) to 43 s (bands at 320 k-points) on 16 vCPUs (AMD EPYC), summing to 3.4 min.", "BoltzTraP2, band interpolation and Boltzmann transport, 5 runs (17 atoms): from 3 s (9 bands, 20 irreducible k-points) to 10 s (10 bands, 525 irreducible k-points) on 4 vCPUs (AMD EPYC), summing to 27 s.", "Together these used 58 vCPU-minutes."]}}